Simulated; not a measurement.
{"formula": "Ra2TeS", "space_group": "R-3m", "property": "effective masses", "method": {"name": "r²SCAN+rVV10 without spin–orbit coupling or phonons, as the bare bands' conductivity masses, averaged over each edge's carriers at 300 K", "program": "The DFT code and BoltzTraP2 26.3.1", "known_error": "In our tests against HSE06 with spin–orbit coupling, r²SCAN's mean masses were 8% off for the electrons of 12 semiconductors and 13% off for the holes of nine, which were mostly too light."}, "notes": ["A carrier's mass is the harmonic mean over directions.", "The distance to the next band is the least at one k-point, among the states within 0.1 eV of the edge.", "Spin–orbit coupling on its heavy atoms can change the masses markedly.", "Spin–orbit coupling splits a degenerate valence top, and can make the holes' density-of-states mass lighter.", "Coordinates of k are in the reciprocal axes of the conventional cell.", "The remaining notes are on the crystal's structure and ground state.", "Nearly all the compounds of Ra from which the hull is built are copies of like elements' compounds, so a missing competing phase is likelier than usual.", "The gap in r²SCAN+rVV10 is typically 20 to 30% too narrow, by our tests.", "With spin–orbit coupling a gap in r²SCAN+rVV10 is usually too narrow, so it needn't be nearer the real one than the gap without."], "values": {"electron_mass_mₑ": 0.43, "electron_masses_by_direction_mₑ": {"in the ab plane": 0.43, "along c": 0.45}, "electron_density_of_states_mass_mₑ": 1.1, "effective_density_of_conduction_states_at_300_K_per_cm3": 2.7e+19, "conduction_bottom_at": "zone-boundary point k = (0, 0.5, 1)", "distance_to_the_next_conduction_band_eV": 2.4, "hole_mass_mₑ": 1.0, "hole_masses_by_direction_mₑ": {"in the ab plane": 0.87, "along c": 1.5}, "hole_density_of_states_mass_mₑ": 1.9, "effective_density_of_valence_states_at_300_K_per_cm3": 6.4e+19, "valence_top_at": "Γ", "distance_to_the_next_valence_band_eV": 0.0}, "structure": {"cell": {"a": 4.863, "c": 23.978}, "sites": [["Ra", "6c", 0, 0, 0.2424], ["Te", "3a", 0, 0, 0], ["S", "3b", 0, 0, 0.5]], "relaxed_in": "r²SCAN+rVV10", "starting_structure": "a guess, made by putting other elements into another crystal's structure, with its cell estimated from like compounds, by learned potentials and a fit to DFT's volumes"}, "ground_state": {"method": "r²SCAN+rVV10", "program": "dft", "energy_above_hull_meV_per_atom": 28, "magnetic_order": "none"}, "notes_on_the_results": {"notes": ["Two bands meet at the valence top, to within 5 meV."]}, "run_times": {"this_property": ["r²SCAN+rVV10 single point with band energies, 3 runs (4 atoms, 64 k-points): from 22 s (bands at 48 k-points) to 43 s (bands at 201 k-points) on 4 vCPUs (Intel Xeon), summing to 1.8 min.", "r²SCAN+rVV10 single point with band energies, 3 runs (4 atoms, 64 k-points): from 13 s to 15 s (both of those: bands at 320 k-points) on 16 vCPUs (Intel Xeon), summing to 43 s.", "BoltzTraP2, band interpolation and Boltzmann transport (4 atoms, 4 bands, 681 irreducible k-points): 28 s on 4 vCPUs (AMD EPYC).", "Together these used 20 vCPU-minutes."]}}